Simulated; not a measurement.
{"material": "P-3m1 La₂O₃(0001) on P-31m CaSb₂O₆(11-20)", "family": "junctions of semiconductors and insulators", "design": {"substrate": "CaSb2O6", "film": "La2O3", "fit": 1}, "method": "One abrupt interface between two stoichiometric slabs in vacuum, at 0 K, with the film strained to the substrate. Indices are on the axes of each space group's standard setting. Each crystal was relaxed beforehand in r²SCAN+rVV10 in VASP. The learned potential PET-MAD ranked its faces and endings, and with D3 chose the arrangement, and but for magnetic metals and some other magnets set the film's thinning and inner displacements and each slab's far face, which DFT holds as they are. r²SCAN+rVV10 in our DFT code (PAW, 480 eV, dipole correction) relaxed up to 6 Å on each side of the interface, and the same atoms of each slab alone, for up to three pairs of endings. The values are those of the pair with the highest work of separation less the cost of its two cuts, which is the potential's less what the bare slabs gain in DFT. Band edges are those of the unstrained bulk crystals in HSE06, plus any spin–orbit shift from r²SCAN in VASP, lined up by the atoms' potentials in each slab's middle, and followed to the interface along any field there.", "check_against_measurements": {"summary": "The valence offsets were compared with published measurements on 103 pairs, whatever face was measured, and the conduction offsets on 40, many of them derived from measured gaps. They were 0.91 and 0.93 eV off (root mean square). Half of the valence offsets were within 0.38 eV, but 19 missed by over 1 eV, and the worst by 3.9 eV. Sorted afterwards, those with a face that is said to be made neutral by a partly filled plane, or with a warning of a field, did no better than predicting no change, and those with a gap of over 6 eV were about 1.2 eV off. The work and the dipole are unchecked. About a fifth of the library was added after this comparison: most of its magnets, ordered alloys and semimetals, every crystal of over 24 atoms, and those with Pr, Nd or a noble gas.", "properties": {"valence offset": {"bar": "missed, with a mean error in a change of 0.92 eV, against a bar of 0.35 and 1.76 for predicting no change", "least_change_taken_as_resolved": "0.95 eV"}, "conduction offset": {"bar": "missed, with a mean error in a change of 0.70 eV, against a bar of 0.35 and 1.42 for predicting no change", "least_change_taken_as_resolved": "0.95 eV"}}}, "warnings": ["Nothing tests how far the two crystals would react in time, or whether this interface could be grown. Other faces, endings or oxygen contents can give very different values."], "caution": "Some of these results are doubtful; see the notes after them.", "substrate": {"formula": "CaSb2O6", "space_group": "P-31m", "lattice_lengths_A": [5.253, 5.253, 4.989], "face": "(11-20)", "cells_in_the_ending": 1, "outer_planes_before_relaxing": "O₃, CaSb₂ at 1.0 Å, O₃ at 1.8 Å, O₃ at 2.7 Å", "on_the_relaxed_bare_face": "each element's outermost atom lies at a depth of 0.0 Å for O, 0.9 Å for Ca and 1.0 Å for Sb", "hse06_gap_eV": 4.8, "r2scan_rvv10_gap_without_spin_orbit_coupling_eV": 3.64, "spin_orbit_coupling_included": true, "bare_ionisation_energy_eV": 9.18, "bare_electron_affinity_eV": 4.38}, "film": {"formula": "La2O3", "space_group": "P-3m1", "lattice_lengths_A": [3.924, 3.924, 6.077], "face": "(0001)", "cells_in_the_ending": 1, "outer_planes_before_relaxing": "O, La at 0.7 Å, O at 2.1 Å", "on_the_relaxed_bare_face": "each element's outermost atom lies at a depth of 0.0 Å for O and 0.6 Å for La", "note": "The lattice lengths are the unstrained crystal's, and the bare levels the strained film's.", "hse06_gap_eV": 5.27, "r2scan_rvv10_gap_without_spin_orbit_coupling_eV": 4.18, "spin_orbit_coupling_included": true, "bare_ionisation_energy_eV": 6.49, "bare_electron_affinity_eV": 1.22}, "fit": "7 cells of La₂O₃(0001) on 2 of CaSb₂O₆(11-20), with [1-540] along [0001], in 90.8 Å² and 231 atoms; the film is strained by +1.2% and −3.9% in the plane and +2.0% along its normal", "values": {"valence_offset_eV": 0.95, "conduction_offset_eV": 1.42, "work_of_separation_J_per_m2": 1.76, "shortest_distance_across_A": 1.95, "interface_dipole_eV": -1.73, "alignment": "staggered (type II), with the lower conduction edge in CaSb₂O₆ and the higher valence edge in La₂O₃"}, "standard_errors": {}, "definitions": {"valence_offset_eV": "The film's valence edge less the substrate's.", "conduction_offset_eV": "The film's conduction edge less the substrate's.", "work_of_separation_J_per_m2": "The energy to part the interface into two relaxed slabs, with the film still strained.", "shortest_distance_across_A": "The shortest distance between an atom of the substrate and one of the film.", "interface_dipole_eV": "How far joining raises the film's levels against the substrate's, from where a common vacuum level puts them."}, "search": ["the learned potential PET-MAD, with D3's dispersion, relaxed 32 placings, and has a work of separation of 1.91 J/m² for this one", "CaSb₂O₆ ends, before relaxing and in one cell of its face, in O₃, CaSb₂ at 1.0 Å, O₃ at 1.8 Å, O₃ at 2.7 Å", "La₂O₃ ends, before relaxing and in one cell of its face, in O, La at 0.7 Å, O at 2.1 Å"], "other_endings": [], "bonding": "shortest distance across 1.95 Å (O–Sb, the film's atom first); contacts within 1.17 times their covalent radii and 0.7 Å of both atoms' shortest: O–Sb 4.4 per nm² at 1.95–2.02 Å, La–O 8.8 per nm² at 2.30–2.92 Å, O–Ca 1.1 per nm² at 2.46 Å", "structure": {"cell_A": [[-9.979, 0.0, 0.0], [-4.989, -9.098, 0.0], [0.0, 0.0, 50.4]], "symbols": "O O O Ca Sb Sb O O O O O O Ca Sb Sb O O O O O O Ca Sb Sb O O O O O O Ca Sb Sb O O O O O O Ca Sb Sb O O O O O O Ca Sb Sb O O O O O O Ca Sb Sb O O O O O O Ca Sb Sb O O O O O O Ca Sb Sb O O O O O O Ca Sb Sb O O O O O O Ca Sb Sb O O O O O O Ca Sb Sb O O O O O O Ca Sb Sb O O O O O O Ca Sb Sb O O O O La O La O O La O La O O La O La O O La O La O O La O La O O La O La O O La O La O O La O La O O La O La O O La O La O O La O La O O La O La O O La O La O O La O La O O La O La O O La O La O O La O La O O La O La O O La O La O O La O La O O La O La O", "substrate_atoms": 126, "positions_from_the_learned_potential_A": [[-8.57, -7.45, 7.28], [-8.57, -1.65, 7.28], [-8.77, -4.55, 7.51], [-9.84, -0.0, 8.24], [-7.79, -3.01, 8.26], [-7.79, -6.09, 8.26], [-6.54, -4.55, 8.72], [-6.46, -1.76, 9.18], [-6.46, -7.34, 9.18], [-8.65, -2.9, 10.02], [-8.65, -6.2, 10.03], [-8.58, -0.0, 10.2], [-10.07, -4.55, 10.89], [-7.48, -7.58, 10.88], [-7.48, -1.52, 10.88], [-6.38, -0.0, 11.55], [-6.39, -6.22, 11.86], [-6.39, -2.88, 11.86], [-8.58, -7.42, 12.55], [-8.58, -1.67, 12.55], [-8.58, -4.55, 12.83], [-9.98, -0.0, 13.52], [-7.48, -3.03, 13.52], [-7.48, -6.07, 13.52], [-6.39, -4.55, 14.21], [-6.39, -1.67, 14.49], [-6.39, -7.42, 14.49], [-8.58, -2.88, 15.18], [-8.58, -6.22, 15.18], [-8.58, -0.0, 15.45], [-9.98, -4.55, 16.15], [-7.48, -7.58, 16.15], [-7.48, -1.52, 16.15], [-6.39, -0.0, 16.84], [-6.39, -6.22, 17.11], [-6.39, -2.88, 17.11], [-8.58, -7.42, 17.81], [-8.58, -1.67, 17.81], [-8.58, -4.55, 18.08], [-9.98, -0.0, 18.77], [-7.48, -3.03, 18.77], [-7.48, -6.07, 18.77], [-6.39, -4.55, 19.47], [-6.4, -1.66, 19.71], [-6.42, -7.43, 19.75], [-8.59, -2.85, 20.44], [-8.61, -6.22, 20.42], [-13.57, -9.07, 20.76], [-9.94, -4.56, 21.41], [-7.52, -7.54, 21.4], [-7.47, -1.51, 21.38], [-6.33, -0.0, 22.02], [-6.43, -6.15, 22.33], [-6.4, -2.93, 22.27], [-8.58, -7.3, 23.09], [-8.45, -1.57, 23.12], [-8.54, -4.41, 23.53], [-9.83, -9.09, 23.79], [-7.3, -2.91, 24.05], [-7.43, -6.02, 24.08], [-6.31, -4.49, 24.8], [-6.01, -1.61, 24.66], [-6.32, -7.45, 24.82], [-13.56, -7.45, 7.28], [-3.58, -1.65, 7.28], [-3.78, -4.55, 7.51], [-4.85, -0.0, 8.24], [-2.8, -3.01, 8.26], [-12.78, -6.09, 8.26], [-11.53, -4.55, 8.72], [-1.47, -1.76, 9.18], [-11.45, -7.34, 9.18], [-3.66, -2.9, 10.02], [-3.66, -6.2, 10.03], [-3.59, -0.0, 10.2], [-5.08, -4.55, 10.89], [-12.47, -7.58, 10.88], [-2.49, -1.52, 10.88], [-1.39, -0.0, 11.55], [-11.38, -6.22, 11.86], [-11.38, -2.88, 11.86], [-13.56, -7.42, 12.55], [-3.59, -1.67, 12.55], [-3.59, -4.55, 12.83], [-4.99, -0.0, 13.52], [-2.49, -3.03, 13.52], [-12.47, -6.07, 13.52], [-11.38, -4.55, 14.21], [-1.4, -1.67, 14.49], [-11.38, -7.42, 14.49], [-3.59, -2.88, 15.18], [-3.59, -6.22, 15.18], [-3.59, -0.0, 15.45], [-4.99, -4.55, 16.15], [-12.47, -7.58, 16.15], [-2.49, -1.52, 16.15], [-1.4, -0.0, 16.84], [-11.38, -6.22, 17.11], [-11.38, -2.88, 17.11], [-13.56, -7.42, 17.81], [-3.59, -1.67, 17.81], [-3.59, -4.55, 18.08], [-4.99, -0.0, 18.77], [-2.49, -3.03, 18.77], [-12.47, -6.07, 18.77], [-11.38, -4.55, 19.47], [-1.42, -1.67, 19.75], [-11.37, -7.41, 19.76], [-3.59, -2.89, 20.46], [-3.55, -6.21, 20.49], [-3.64, -0.02, 20.83], [-4.94, -4.56, 21.44], [-12.43, -7.56, 21.44], [-2.49, -1.56, 21.42], [-6.41, -9.08, 22.0], [-11.31, -6.28, 22.48], [-11.29, -2.91, 22.36], [-13.47, -7.52, 23.16], [-3.4, -1.72, 23.17], [-3.34, -4.62, 23.45], [-0.13, -0.02, 23.69], [-2.27, -3.07, 24.13], [-12.36, -6.22, 24.2], [-11.33, -4.71, 25.09], [-10.97, -1.83, 24.96], [-11.27, -7.62, 25.09], [-9.47, -3.51, 43.12], [-8.81, -5.64, 42.47], [-10.84, -5.29, 40.9], [-9.36, -3.6, 39.37], [-8.7, -5.73, 38.68], [-9.34, -3.6, 36.91], [-8.68, -5.74, 36.24], [-10.79, -5.33, 34.71], [-9.33, -3.62, 33.18], [-8.67, -5.75, 32.5], [-9.35, -3.63, 30.83], [-8.67, -5.74, 30.04], [-10.74, -5.58, 28.33], [-9.33, -3.9, 26.83], [-8.34, -6.02, 25.87], [-13.75, -8.71, 43.12], [-8.1, -1.74, 42.47], [-10.13, -1.39, 40.9], [-13.64, -8.8, 39.37], [-7.98, -1.83, 38.68], [-13.62, -8.8, 36.91], [-7.97, -1.84, 36.24], [-10.07, -1.43, 34.71], [-13.6, -8.82, 33.18], [-7.95, -1.85, 32.5], [-13.58, -8.92, 30.66], [-8.02, -2.01, 29.93], [-10.23, -2.3, 28.25], [-13.02, -8.99, 26.36], [-8.06, -2.33, 25.83], [-5.91, -2.21, 43.12], [-5.25, -4.34, 42.47], [-7.28, -3.99, 40.9], [-5.8, -2.3, 39.37], [-5.13, -4.43, 38.68], [-5.78, -2.3, 36.91], [-5.12, -4.44, 36.24], [-7.22, -4.03, 34.71], [-5.76, -2.32, 33.18], [-5.1, -4.45, 32.5], [-5.81, -2.28, 30.6], [-5.12, -4.49, 29.98], [-7.71, -4.09, 28.57], [-5.34, -2.27, 26.75], [-5.07, -4.39, 27.54], [-10.19, -7.41, 43.12], [-4.53, -0.44, 42.47], [-6.57, -0.09, 40.9], [-10.07, -7.5, 39.37], [-4.42, -0.53, 38.68], [-10.06, -7.5, 36.91], [-4.4, -0.54, 36.24], [-6.51, -0.13, 34.71], [-10.04, -7.52, 33.18], [-4.39, -0.55, 32.5], [-10.02, -7.57, 30.69], [-4.3, -0.59, 30.04], [-6.48, -0.11, 28.04], [-9.72, -7.52, 27.01], [-4.05, -0.31, 26.12], [-2.35, -0.91, 43.12], [-1.68, -3.04, 42.47], [-3.71, -2.69, 40.9], [-2.23, -1.0, 39.37], [-11.55, -3.13, 38.68], [-2.22, -1.0, 36.91], [-11.53, -3.14, 36.24], [-3.66, -2.73, 34.71], [-2.2, -1.02, 33.18], [-11.52, -3.15, 32.5], [-2.12, -0.93, 30.75], [-11.53, -3.1, 30.09], [-3.38, -2.37, 28.55], [-1.96, -0.98, 26.95], [-3.25, -2.98, 25.82], [-6.62, -6.11, 43.12], [-5.96, -8.24, 42.47], [-7.99, -7.89, 40.9], [-6.51, -6.2, 39.37], [-5.84, -8.33, 38.68], [-6.49, -6.2, 36.91], [-5.83, -8.34, 36.24], [-7.94, -7.93, 34.71], [-6.48, -6.22, 33.18], [-5.82, -8.35, 32.5], [-6.48, -6.21, 30.73], [-5.73, -8.26, 29.96], [-7.77, -7.88, 28.44], [-5.92, -6.46, 26.91], [-5.07, -8.68, 27.23], [-3.06, -4.81, 43.12], [-12.37, -6.94, 42.47], [-4.43, -6.59, 40.9], [-2.95, -4.9, 39.37], [-12.26, -7.03, 38.68], [-2.93, -4.9, 36.91], [-12.24, -7.04, 36.24], [-4.37, -6.63, 34.71], [-2.91, -4.92, 33.18], [-12.23, -7.05, 32.5], [-2.9, -4.9, 30.7], [-12.24, -7.09, 30.04], [-4.2, -6.53, 28.82], [-2.85, -4.79, 27.28], [-13.52, -6.49, 25.81]], "relaxed_positions_A": [[-8.57, -7.45, 7.28], [-8.57, -1.65, 7.28], [-8.77, -4.55, 7.51], [-9.84, -0.0, 8.24], [-7.79, -3.01, 8.26], [-7.79, -6.09, 8.26], [-6.54, -4.55, 8.72], [-6.46, -1.76, 9.18], [-6.46, -7.34, 9.18], [-8.65, -2.9, 10.02], [-8.65, -6.2, 10.03], [-8.58, -0.0, 10.2], [-10.07, -4.55, 10.89], [-7.48, -7.58, 10.88], [-7.48, -1.52, 10.88], [-6.38, -0.0, 11.55], [-6.39, -6.22, 11.86], [-6.39, -2.88, 11.86], [-8.58, -7.42, 12.55], [-8.58, -1.67, 12.55], [-8.58, -4.55, 12.83], [-9.98, 0.0, 13.52], [-7.48, -3.03, 13.52], [-7.48, -6.07, 13.52], [-6.39, -4.55, 14.21], [-6.39, -1.67, 14.49], [-6.39, -7.42, 14.49], [-8.58, -2.88, 15.18], [-8.58, -6.22, 15.18], [-8.58, 0.0, 15.45], [-9.98, -4.55, 16.15], [-7.48, -7.58, 16.15], [-7.48, -1.52, 16.15], [-6.39, 0.0, 16.84], [-6.39, -6.22, 17.11], [-6.39, -2.88, 17.11], [-8.58, -7.42, 17.81], [-8.58, -1.67, 17.81], [-8.58, -4.55, 18.08], [-9.98, 0.0, 18.77], [-7.48, -3.03, 18.77], [-7.48, -6.07, 18.77], [-6.39, -4.55, 19.47], [-6.4, -1.65, 19.7], [-6.42, -7.44, 19.74], [-8.6, -2.84, 20.42], [-8.62, -6.23, 20.4], [-13.57, -9.06, 20.73], [-9.94, -4.56, 21.42], [-7.53, -7.55, 21.39], [-7.47, -1.5, 21.36], [-6.33, -0.0, 22.0], [-6.45, -6.14, 22.3], [-6.42, -2.93, 22.24], [-8.6, -7.3, 23.05], [-8.46, -1.57, 23.09], [-8.56, -4.41, 23.5], [-9.83, -9.09, 23.8], [-7.31, -2.91, 24.02], [-7.45, -6.01, 24.06], [-6.32, -4.49, 24.77], [-6.0, -1.65, 24.62], [-6.33, -7.44, 24.77], [-13.56, -7.45, 7.28], [-3.58, -1.65, 7.28], [-3.78, -4.55, 7.51], [-4.85, -0.0, 8.24], [-2.8, -3.01, 8.26], [-12.78, -6.09, 8.26], [-11.53, -4.55, 8.72], [-1.47, -1.76, 9.18], [-11.45, -7.34, 9.18], [-3.66, -2.9, 10.02], [-3.66, -6.2, 10.03], [-3.59, -0.0, 10.2], [-5.08, -4.55, 10.89], [-12.47, -7.58, 10.88], [-2.49, -1.52, 10.88], [-1.39, -0.0, 11.55], [-11.38, -6.22, 11.86], [-11.38, -2.88, 11.86], [-13.56, -7.42, 12.55], [-3.59, -1.67, 12.55], [-3.59, -4.55, 12.83], [-4.99, 0.0, 13.52], [-2.49, -3.03, 13.52], [-12.47, -6.07, 13.52], [-11.38, -4.55, 14.21], [-1.4, -1.67, 14.49], [-11.38, -7.42, 14.49], [-3.59, -2.88, 15.18], [-3.59, -6.22, 15.18], [-3.59, 0.0, 15.45], [-4.99, -4.55, 16.15], [-12.47, -7.58, 16.15], [-2.49, -1.52, 16.15], [-1.4, 0.0, 16.84], [-11.38, -6.22, 17.11], [-11.38, -2.88, 17.11], [-13.56, -7.42, 17.81], [-3.59, -1.67, 17.81], [-3.59, -4.55, 18.08], [-4.99, 0.0, 18.77], [-2.49, -3.03, 18.77], [-12.47, -6.07, 18.77], [-11.38, -4.55, 19.47], [-1.42, -1.67, 19.74], [-11.37, -7.41, 19.74], [-3.59, -2.89, 20.44], [-3.56, -6.22, 20.47], [-3.63, -0.02, 20.8], [-4.93, -4.56, 21.47], [-12.43, -7.57, 21.43], [-2.48, -1.56, 21.41], [-6.41, -9.08, 21.98], [-11.31, -6.28, 22.46], [-11.29, -2.91, 22.34], [-13.48, -7.52, 23.14], [-3.41, -1.72, 23.15], [-3.35, -4.62, 23.42], [-0.14, -0.01, 23.7], [-2.27, -3.08, 24.12], [-12.36, -6.22, 24.18], [-11.32, -4.71, 25.05], [-10.98, -1.83, 24.93], [-11.28, -7.62, 25.06], [-9.46, -3.52, 43.13], [-8.8, -5.65, 42.47], [-10.83, -5.3, 40.91], [-9.35, -3.6, 39.38], [-8.69, -5.74, 38.69], [-9.33, -3.61, 36.92], [-8.67, -5.74, 36.24], [-10.78, -5.34, 34.71], [-9.32, -3.62, 33.18], [-8.66, -5.76, 32.5], [-9.33, -3.64, 30.82], [-8.65, -5.74, 30.04], [-10.72, -5.58, 28.32], [-9.32, -3.9, 26.81], [-8.36, -6.03, 25.83], [-13.74, -8.71, 43.13], [-8.09, -1.75, 42.47], [-10.12, -1.4, 40.91], [-13.63, -8.8, 39.38], [-7.97, -1.84, 38.69], [-13.61, -8.81, 36.92], [-7.96, -1.84, 36.24], [-10.06, -1.44, 34.71], [-13.6, -8.82, 33.18], [-7.94, -1.86, 32.5], [-13.57, -8.92, 30.64], [-8.0, -2.01, 29.93], [-10.24, -2.31, 28.23], [-13.02, -8.98, 26.35], [-8.07, -2.31, 25.79], [-5.9, -2.22, 43.13], [-5.24, -4.35, 42.47], [-7.27, -4.0, 40.91], [-5.79, -2.3, 39.38], [-5.12, -4.44, 38.69], [-5.77, -2.31, 36.92], [-5.11, -4.44, 36.24], [-7.21, -4.04, 34.71], [-5.75, -2.32, 33.18], [-5.09, -4.46, 32.5], [-5.8, -2.3, 30.59], [-5.1, -4.49, 29.98], [-7.69, -4.09, 28.52], [-5.37, -2.29, 26.74], [-5.06, -4.41, 27.5], [-10.18, -7.42, 43.13], [-4.52, -0.45, 42.47], [-6.56, -0.1, 40.91], [-10.06, -7.5, 39.38], [-4.41, -0.54, 38.69], [-10.05, -7.51, 36.92], [-4.39, -0.54, 36.24], [-6.5, -0.14, 34.71], [-10.03, -7.52, 33.18], [-4.38, -0.56, 32.5], [-10.01, -7.58, 30.66], [-4.3, -0.6, 30.04], [-6.47, -0.15, 28.05], [-9.74, -7.54, 27.02], [-4.07, -0.32, 26.11], [-2.34, -0.92, 43.13], [-1.67, -3.05, 42.47], [-3.7, -2.7, 40.91], [-2.22, -1.0, 39.38], [-11.54, -3.14, 38.69], [-2.21, -1.01, 36.92], [-11.52, -3.14, 36.24], [-3.65, -2.74, 34.71], [-2.19, -1.02, 33.18], [-11.51, -3.16, 32.5], [-2.12, -0.94, 30.73], [-11.51, -3.11, 30.09], [-3.39, -2.41, 28.54], [-1.98, -1.0, 26.95], [-3.25, -2.98, 25.8], [-6.61, -6.12, 43.13], [-5.95, -8.25, 42.47], [-7.98, -7.9, 40.91], [-6.5, -6.2, 39.38], [-5.84, -8.34, 38.69], [-6.48, -6.21, 36.92], [-5.82, -8.34, 36.24], [-7.93, -7.94, 34.71], [-6.47, -6.22, 33.18], [-5.81, -8.36, 32.5], [-6.47, -6.22, 30.71], [-5.72, -8.27, 29.96], [-7.76, -7.89, 28.4], [-5.95, -6.46, 26.88], [-5.08, -8.68, 27.14], [-3.05, -4.82, 43.13], [-12.36, -6.95, 42.47], [-4.42, -6.6, 40.91], [-2.94, -4.9, 39.38], [-12.25, -7.04, 38.69], [-2.92, -4.91, 36.92], [-12.24, -7.04, 36.24], [-4.36, -6.64, 34.71], [-2.9, -4.92, 33.18], [-12.22, -7.06, 32.5], [-2.89, -4.91, 30.67], [-12.23, -7.1, 30.04], [-4.19, -6.57, 28.78], [-2.85, -4.79, 27.28], [-13.53, -6.48, 25.78]], "largest_force_eV_per_A": 0.068}, "notes_on_the_results": {"warnings": ["The joined cell has rearranged, moving an atom of O in La₂O₃ by 1.8 Å, and another search could end elsewhere."]}, "run_times": ["structure search with the learned potential PET-MAD and D3 (231 atoms): 785 s on 16 vCPUs (AMD EPYC).", "r²SCAN+rVV10 potentials and edges of a bulk crystal in our DFT code, 2 runs (5 to 9 atoms): 4 to 6 s each on 16 vCPUs (AMD EPYC).", "HSE06 band edges of a bulk crystal in our DFT code, 2 runs (5 to 9 atoms): 7 to 10 s each on 16 vCPUs (AMD EPYC).", "r²SCAN+rVV10 relaxation of a slab in our DFT code, 3 runs (105 to 231 atoms): 103 to 1,433 s each on 16 vCPUs (Intel Xeon).", "r²SCAN+rVV10 single point of a slab in our DFT code (231 atoms): 329 s on 60 vCPUs (AMD EPYC).", "r²SCAN+rVV10 single point of a slab in our DFT code, 2 runs (105 to 126 atoms): 63 to 398 s each on 16 vCPUs (Intel Xeon)."]}